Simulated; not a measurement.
{"formula": "Cs2Ce(PO4)2", "space_group": "P-3m1", "property": "Bader charges", "method": {"name": "r²SCAN, with Bader's analysis of the density", "program": "our DFT code", "known_error": "In our tests on over 100 crystals, our DFT code's and VASP's mean charges of an element differed by 0.01 e in the median, and by about 0.3 e at most, in perchlorates, where our DFT code's match a calculation with all the electrons."}, "notes": ["Sites are numbered by element in the order of the structure's list, and are given only where an element's atoms differ by 0.05 e or more.", "A Bader charge is not an oxidation state: in a salt it's usually smaller, and in an alloy it also counts how the atoms share the space.", "Our own script averages the atoms' charges, and gives any maximum of the density on a bond between two like atoms of a non-metal or metalloid to those atoms.", "The remaining notes are on the crystal's structure and ground state.", "The gap in r²SCAN is typically 20 to 30% too narrow, by our tests."], "structure": {"cell": {"a": 5.683, "c": 9.469}, "sites": [["Cs", "2d", "1/3", "2/3", 0.3341], ["Ce", "1a", 0, 0, 0], ["P", "2d", "1/3", "2/3", 0.8058], ["O", "2d", "1/3", "2/3", 0.6464], ["O", "6i", 0.1857, 0.8143, 0.8631]], "relaxed_in": "r²SCAN", "starting_structure": "a guess, made by putting other elements into another crystal's structure, and relaxing or resizing it with learned potentials"}, "values": {"mean_charges_e": {"Cs": 0.9, "Ce": 2.56, "P": 3.86, "O": -1.51}, "charges_of_unlike_sites_e": {"O1": -1.57, "O2": -1.49}, "mean_basin_volumes_Å3": {"Cs": 36.9, "Ce": 16.1, "P": 2.8, "O": 18.1}}, "ground_state": {"method": "r²SCAN", "program": "our DFT code", "energy_above_hull_meV_per_atom": 0, "magnetic_order": "none"}, "notes_on_the_results": {"notes": ["The basins leave out 9% of the cell, where the density is under 0.001 electrons per bohr³."]}, "run_times": {"this_property": ["Our DFT code, r²SCAN single point with Bader charges (13 atoms, 196 k-points): 34 s on 4 vCPUs (Intel Xeon)."]}}